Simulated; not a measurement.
{"formula": "BaPd4Si12", "space_group": "Im-3", "property": "orbital make-up of the electronic states", "method": {"name": "r²SCAN, with Löwdin's projections of the states", "program": "our DFT code", "known_error": "In our tests on 61 crystals, our DFT code and VASP agreed within 0.05 eV on a centre and 1 point on a share nine times in ten, but another choice of orbitals often changes a share by 10 to 60% of itself, and typically moves a centre by 0.1 eV, or by 0.3 for an early metal's d and 0.7 for a metal's p."}, "notes": ["Our DFT code projects the states on free atoms' orbitals, made orthogonal by Löwdin's method, and our own script averages over energy, so counts and shares are approximate.", "A shell's centre is the mean energy of the middle 80% of its filled states, over all its element's atoms, and its marks are the means around their 10% and 90% points. Its count includes its share of the bonds, so a formally empty shell has one too.", "Energies are from the Fermi level, and states are counted down to −12 eV, or −17 for Ba 5p and Si 3p. A shell may have gaps between its marks, so its centre is a mean and needn't be a level. Weight in a distant band can pull a mark far out, and the centre too.", "Densities of states are of both spins, and are converged to about 5%, except beside narrow peaks and in dips. Those at the Fermi level are averaged over about 0.1 eV, so beside a steep edge they take in its tail.", "The rest of the states lies in shells that aren't named, such as most elements' outer s, or in no orbital, as between the atoms. Most metals' empty p shells aren't projected on, so their neighbours' counts and shares take in part of that weight.", "The empty d shell of Ba is projected on for the shares, and not for the counts.", "The d shell of Ba is wide enough to take in part of the neighbours' states, so its weight at the Fermi level can be too high.", "These states are calculated without spin–orbit coupling, which would split Ba 5p."], "structure": {"cell": {"a": 8.44}, "sites": [["Ba", "2a", 0, 0, 0], ["Pd", "8c", 0.25, 0.25, 0.25], ["Si", "24g", 0, 0.1491, 0.3608]], "relaxed_in": "r²SCAN", "starting_structure": "a guess, made by putting other elements into a known structure and scaling its cell"}, "values": {"filled_shells": {"Ba 5p": {"electrons_per_atom": 5.9, "centre_eV": -12.83, "lower_mark_eV": -12.9, "upper_mark_eV": -9.9}, "Pd 4d": {"electrons_per_atom": 9.2, "centre_eV": -4.02, "lower_mark_eV": -5.9, "upper_mark_eV": -2.4}, "Si 3p": {"electrons_per_atom": 2.7, "centre_eV": -3.19, "lower_mark_eV": -8.1, "upper_mark_eV": -0.5}}, "states_at_the_fermi_level_per_eV_per_atom": 0.5, "mean_states_per_eV_per_atom_in_ranges_from_the_fermi_level": {"−1.5 to 0 eV": 0.51, "−0.3 to 0 eV": 0.51, "0 to 0.3 eV": 0.47, "0 to 1.5 eV": 0.24}, "shares_at_the_fermi_level_percent": {"Si 3p": 79, "Pd 4d": 5, "Ba 5d": 4, "the rest": 12}, "states_at_the_fermi_level_per_eV_per_atom_of_its_element": {"Ba 5d": 0.3, "Pd 4d": 0.11, "Si 3p": 0.56}}, "ground_state": {"method": "r²SCAN", "program": "our DFT code", "energy_above_hull_meV_per_atom": 187, "magnetic_order": "none"}, "notes_on_the_results": {"notes": ["Within 1.5 eV of the Fermi level the density of states, per eV and atom and averaged over about 0.1 eV, is highest (0.59) at −1.15 eV. Within 1.5 eV of the Fermi level it is lowest (0.064) at +0.75 eV."]}, "run_times": {"this_property": ["Our DFT code, r²SCAN single point with density of states, 2 runs (17 atoms, 6×6×6 k-mesh, 11×11×11 k-mesh for the density of states): 15 to 18 s each on 16 vCPUs (AMD EPYC).", "Of these, the runs added for the analysis of the shells (methods run: r²SCAN) used 4.8 vCPU-minutes.", "Of these, the runs added for the analysis of the Fermi level (methods run: r²SCAN) used 4.0 vCPU-minutes.", "A calculation may also rest on runs that weren't added for it."]}}